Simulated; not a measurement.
{"material": "Ia-3 Y₂O₃(110) on F-43m InAs(110)", "family": "junctions of semiconductors and insulators", "design": {"substrate": "InAs", "film": "Y2O3", "fit": 1}, "method": "One abrupt interface between two stoichiometric slabs in vacuum, at 0 K, with the film strained to the substrate. Indices are on the axes of each space group's standard setting. Each crystal was relaxed beforehand in r²SCAN+rVV10 in VASP. The learned potential PET-MAD ranked its faces and endings, and with D3 chose the arrangement, and but for magnetic metals and some other magnets set the film's thinning and inner displacements and each slab's far face, which DFT holds as they are. r²SCAN+rVV10 in our DFT code (PAW, 480 eV, dipole correction) relaxed up to 6 Å on each side of the interface, and the same atoms of each slab alone, for up to three pairs of endings. The values are those of the pair with the highest work of separation less the cost of its two cuts, which is the potential's less what the bare slabs gain in DFT. Band edges are those of the unstrained bulk crystals in HSE06, plus any spin–orbit shift from r²SCAN in VASP, lined up by the atoms' potentials in each slab's middle, and followed to the interface along any field there.", "check_against_measurements": {"summary": "The valence offsets were compared with published measurements on 103 pairs, whatever face was measured, and the conduction offsets on 40, many of them derived from measured gaps. They were 0.91 and 0.93 eV off (root mean square). Half of the valence offsets were within 0.38 eV, but 19 missed by over 1 eV, and the worst by 3.9 eV. Sorted afterwards, those with a face that is said to be made neutral by a partly filled plane, or with a warning of a field, did no better than predicting no change, and those with a gap of over 6 eV were about 1.2 eV off. The work and the dipole are unchecked. About a fifth of the library was added after this comparison: most of its magnets, ordered alloys and semimetals, every crystal of over 24 atoms, and those with Pr, Nd or a noble gas.", "properties": {"valence offset": {"bar": "missed, with a mean error in a change of 0.92 eV, against a bar of 0.35 and 1.76 for predicting no change", "least_change_taken_as_resolved": "0.95 eV"}, "conduction offset": {"bar": "missed, with a mean error in a change of 0.70 eV, against a bar of 0.35 and 1.42 for predicting no change", "least_change_taken_as_resolved": "0.95 eV"}}}, "known_limit": "Our DFT code often warns that a k-mesh, which is shifted off Γ, lacks the crystal's symmetry. For 107 bulk crystals with that warning, the HSE06 gaps were within 0.1 eV of VASP's. Its effect on the slabs is untested.", "warnings": ["Only those faces of Y₂O₃ that have small cells were tried, so it may have one of lower energy.", "Nothing tests how far the two crystals would react in time, or whether this interface could be grown. Other faces, endings or oxygen contents can give very different values."], "caution": "Some of these results are doubtful; see the notes after them.", "substrate": {"formula": "InAs", "space_group": "F-43m", "lattice_lengths_A": [6.088, 6.088, 6.088], "face": "(110)", "cells_in_the_ending": 1, "outer_planes_before_relaxing": "InAs, InAs at 2.2 Å", "on_the_relaxed_bare_face": "each element's outermost atom lies at a depth of 0.0 Å for As and 0.7 Å for In", "hse06_gap_eV": 0.29, "r2scan_rvv10_gap_without_spin_orbit_coupling_eV": 0.12, "spin_orbit_coupling_included": true, "bare_ionisation_energy_eV": 5.13, "bare_electron_affinity_eV": 4.84}, "film": {"formula": "Y2O3", "space_group": "Ia-3", "lattice_lengths_A": [10.585, 10.585, 10.585], "face": "(110)", "cells_in_the_ending": 1, "outer_planes_before_relaxing": "Y₃O₃, YO₃ at 0.4 Å, YO₃ at 1.9 Å, Y₃O₂ at 2.2 Å", "on_the_relaxed_bare_face": "each element's outermost atom lies at a depth of 0.0 Å for O and 0.0 Å for Y", "note": "The lattice lengths are the unstrained crystal's, and the bare levels the strained film's.", "hse06_gap_eV": 5.68, "r2scan_rvv10_gap_without_spin_orbit_coupling_eV": 4.61, "spin_orbit_coupling_included": true, "bare_ionisation_energy_eV": 5.92, "bare_electron_affinity_eV": 0.24}, "fit": "2 cells of Y₂O₃(110) on 6 of InAs(110), with [001] along [1-1-1], in 157.2 Å² and 332 atoms; the film is strained by −0.4% and −0.4% in the plane and +0.4% along its normal", "values": {"valence_offset_eV": -2.27, "conduction_offset_eV": 3.12, "work_of_separation_J_per_m2": 0.62, "shortest_distance_across_A": 2.15, "interface_dipole_eV": -1.48, "alignment": "straddling (type I), with the lower conduction edge in InAs and the higher valence edge in InAs"}, "standard_errors": {"valence_offset_eV": 0.13, "conduction_offset_eV": 0.13, "interface_dipole_eV": 0.04, "shortest_distance_across_A": 0.01}, "definitions": {"valence_offset_eV": "The film's valence edge less the substrate's.", "conduction_offset_eV": "The film's conduction edge less the substrate's.", "work_of_separation_J_per_m2": "The energy to part the interface into two relaxed slabs, with the film still strained.", "shortest_distance_across_A": "The shortest distance between an atom of the substrate and one of the film.", "interface_dipole_eV": "How far joining raises the film's levels against the substrate's, from where a common vacuum level puts them.", "standard_errors": "Rough allowances for tied endings, a field in a slab, charge in r²SCAN's bands or a semimetal's gap on the k-mesh. They aren't statistical, and leave out the method's own error."}, "search": ["the learned potential PET-MAD, with D3's dispersion, relaxed 64 placings of 2 pairs of endings, and has a work of separation of 0.69 J/m² for this one", "InAs ends, before relaxing and in one cell of its face, in InAs, InAs at 2.2 Å", "Y₂O₃ ends, before relaxing and in one cell of its face, in Y₃O₃, YO₃ at 0.4 Å, YO₃ at 1.9 Å, Y₃O₂ at 2.2 Å"], "other_endings": ["in the same DFT with Y₂O₃ ending in YO₃, Y₃O₂ at 0.4 Å, O at 0.6 Å, Y₃O₃ at 2.1 Å, which ranks 0.01 J/m² behind: valence offset −2.52 eV, conduction offset +2.86 eV, dipole −1.56 eV and work of separation 0.61 J/m², with a bare ionisation energy of 6.09 eV for Y₂O₃ and O–In nearest across (its joined cell's furthest atom, of In, moved 0.84 Å)", "another pair of endings ties with the first, in this ranking or in the potential's alone, so its values could have come first"], "bonding": "shortest distance across 2.15 Å (O–In, the film's atom first); contacts within 1.17 times their covalent radii and 0.7 Å of both atoms' shortest: O–In 1.9 per nm² at 2.15–2.21 Å, Y–As 5.1 per nm² at 2.94–3.61 Å, Y–In 0.6 per nm² at 3.33 Å", "structure": {"cell_A": [[8.609, 6.088, 0.0], [-8.609, 12.175, 0.0], [0.0, 0.0, 56.0]], "symbols": "In As In As In As In As In As In As In As In As In As In As In As In As In As In As In As In As In As In As In As In As In As In As In As In As In As In As In As In As In As In As In As In As In As In As In As In As In As In As In As In As In As In As In As In As In As In As In As In As In As In As In As In As In As In As In As In As In As In As In As In As In As In As In As In As In As In As O Y O O Y Y O O Y O Y O O O Y Y O O O Y O Y O O Y Y O O Y O Y O O O Y Y O O O Y O Y O O Y Y O O Y O Y O O O Y Y O O O Y O Y O O Y Y O O Y O Y O O O Y Y O O O Y O Y O O Y Y O O Y O Y O O O Y Y O O O Y O Y O O Y Y O O Y O Y O O O Y Y O O O Y O Y O O Y Y O O Y O Y O O O Y Y O O O Y O Y O O Y Y O O Y O Y O O O Y Y O O O Y O Y O O Y Y O O Y O Y O O O Y Y O O O Y O Y O O Y Y O O Y O Y O O O Y Y O O O Y", "substrate_atoms": 132, "positions_from_the_learned_potential_A": [[-4.3, 6.52, 7.98], [-2.15, 7.81, 7.24], [-2.14, 9.12, 9.56], [-4.3, 10.64, 9.68], [-4.3, 6.11, 11.83], [-2.15, 7.64, 11.77], [-2.15, 9.13, 13.95], [-4.3, 10.65, 13.95], [-0.0, 12.18, 16.1], [-2.15, 7.61, 16.1], [-2.15, 9.13, 18.25], [-0.0, 10.65, 18.25], [4.3, 12.18, 20.4], [-2.15, 7.61, 20.4], [-2.15, 9.13, 22.56], [-4.3, 10.65, 22.56], [4.28, 12.15, 24.75], [-2.16, 7.58, 24.71], [-2.21, 9.08, 26.86], [-4.28, 10.67, 26.9], [-4.37, 6.28, 29.17], [-2.14, 7.7, 29.15], [-4.3, 12.61, 7.98], [-2.15, 13.9, 7.24], [-2.14, 15.21, 9.56], [4.31, 4.55, 9.68], [-4.3, 12.2, 11.83], [-2.15, 13.73, 11.77], [-2.15, 15.22, 13.95], [4.3, 4.57, 13.95], [-0.0, 18.26, 16.1], [-2.15, 13.7, 16.1], [-2.15, 15.22, 18.25], [-0.0, 16.74, 18.25], [-4.3, 12.18, 20.4], [-2.15, 13.7, 20.4], [-2.15, 15.22, 22.56], [4.3, 4.57, 22.56], [-4.28, 12.17, 24.71], [-2.14, 13.7, 24.7], [-2.13, 15.29, 26.79], [4.2, 4.43, 26.68], [-4.12, 12.3, 28.95], [-2.15, 14.04, 29.06], [0.0, 0.43, 7.98], [2.16, 1.72, 7.24], [2.16, 3.03, 9.56], [0.01, 4.55, 9.68], [0.0, 0.02, 11.83], [2.16, 1.55, 11.77], [2.15, 3.04, 13.95], [0.0, 4.57, 13.95], [4.3, 6.09, 16.1], [-6.46, 13.7, 16.1], [2.15, 3.04, 18.25], [4.3, 4.57, 18.25], [0.0, 0.0, 20.4], [-6.46, 13.7, 20.4], [2.15, 3.04, 22.56], [0.0, 4.57, 22.56], [8.57, 6.06, 24.75], [-6.47, 13.63, 24.65], [2.13, 2.8, 26.88], [0.03, 4.46, 26.73], [-0.04, 0.1, 29.21], [2.15, 1.57, 29.17], [0.0, 6.52, 7.98], [2.16, 7.81, 7.24], [2.16, 9.12, 9.56], [0.01, 10.64, 9.68], [0.0, 6.11, 11.83], [2.16, 7.64, 11.77], [2.15, 9.13, 13.95], [-0.0, 10.65, 13.95], [4.3, 12.18, 16.1], [2.15, 7.61, 16.1], [2.15, 9.13, 18.25], [4.3, 10.65, 18.25], [0.0, 6.09, 20.4], [2.15, 7.61, 20.4], [2.15, 9.13, 22.56], [-0.0, 10.65, 22.56], [0.02, 6.12, 24.64], [2.14, 7.68, 24.76], [2.18, 9.17, 26.97], [-0.04, 10.6, 26.84], [0.06, 6.48, 28.3], [2.17, 7.72, 29.23], [0.0, 12.61, 7.98], [2.16, 13.9, 7.24], [-6.45, 9.12, 9.56], [0.01, 16.73, 9.68], [0.0, 12.2, 11.83], [2.16, 13.73, 11.77], [2.15, 15.22, 13.95], [-0.0, 16.74, 13.95], [-4.3, 12.18, 16.1], [2.15, 13.7, 16.1], [2.15, 15.22, 18.25], [-4.3, 10.65, 18.25], [0.0, 12.18, 20.4], [2.15, 13.7, 20.4], [2.15, 15.22, 22.56], [-0.0, 16.74, 22.56], [0.01, 12.17, 24.69], [2.15, 13.71, 24.71], [-6.49, 9.22, 26.81], [-0.01, 16.81, 26.97], [-0.09, 12.62, 28.47], [2.1, 13.91, 29.01], [4.31, 6.52, 7.98], [6.46, 7.81, 7.24], [-2.14, 3.03, 9.56], [4.31, 10.64, 9.68], [4.31, 6.11, 11.83], [6.46, 7.64, 11.77], [6.46, 9.13, 13.95], [4.3, 10.65, 13.95], [-0.0, 6.09, 16.1], [6.46, 7.61, 16.1], [6.46, 9.13, 18.25], [-0.0, 4.57, 18.25], [4.3, 6.09, 20.4], [6.46, 7.61, 20.4], [6.46, 9.13, 22.56], [4.3, 10.65, 22.56], [4.26, 6.13, 24.64], [6.43, 7.63, 24.71], [6.38, 9.17, 26.84], [4.28, 10.74, 27.02], [4.21, 6.36, 28.35], [6.39, 7.62, 28.92], [-3.97, 13.48, 48.76], [2.72, 6.25, 48.57], [2.47, 4.09, 48.69], [7.24, 7.75, 48.54], [4.67, 3.44, 48.39], [0.36, 0.42, 48.36], [-6.37, 11.45, 48.5], [-1.78, 6.01, 48.18], [-1.97, 12.87, 48.21], [4.72, 5.76, 48.15], [-5.15, 12.75, 47.04], [-0.68, 17.68, 46.8], [1.66, 6.01, 46.74], [1.32, 1.45, 46.76], [1.72, 3.67, 46.65], [-2.56, 9.8, 46.73], [-0.47, 4.04, 46.5], [3.87, 2.8, 46.46], [-3.11, 11.97, 46.5], [-0.59, 6.33, 46.4], [-3.9, 8.93, 45.09], [-8.07, 12.43, 44.97], [-5.82, 11.84, 45.01], [-2.09, 14.88, 44.82], [-1.77, 12.63, 44.75], [2.55, 6.54, 44.73], [7.17, 7.34, 44.69], [2.3, 4.29, 44.51], [4.55, 3.69, 44.51], [0.39, 7.23, 44.42], [-2.97, 9.78, 43.12], [-0.42, 4.17, 43.04], [1.18, 1.12, 43.03], [-3.06, 12.1, 42.96], [-5.27, 12.44, 42.88], [-0.96, 6.35, 42.88], [-4.85, 14.63, 42.79], [-5.17, 10.11, 42.72], [5.78, 4.55, 42.71], [1.61, 3.31, 42.63], [0.31, 16.47, 41.32], [-1.63, 3.31, 41.24], [-1.81, 10.12, 41.23], [2.69, 4.55, 41.08], [0.4, 0.46, 41.0], [4.7, 3.5, 41.0], [-1.9, 14.63, 40.92], [-6.01, 12.11, 40.76], [-6.19, 9.79, 40.75], [0.48, 2.71, 40.68], [-0.82, 6.74, 39.36], [-4.98, 14.63, 39.28], [-2.64, 12.11, 39.27], [5.64, 4.55, 39.21], [-2.55, 9.79, 39.12], [1.75, 3.7, 39.12], [-4.76, 10.12, 39.03], [8.22, 5.88, 38.96], [1.21, 5.88, 38.95], [-4.85, 12.44, 38.87], [0.39, 2.83, 37.56], [-3.77, 15.49, 37.48], [-1.52, 5.75, 37.47], [-6.38, 11.84, 37.32], [2.55, 6.55, 37.24], [-1.76, 12.63, 37.24], [2.87, 4.3, 37.16], [-1.99, 10.38, 37.0], [0.25, 0.64, 36.99], [-3.91, 13.31, 36.92], [1.32, 3.68, 35.58], [-4.7, 10.25, 35.54], [5.51, 4.19, 35.53], [1.23, 6.02, 35.46], [-0.97, 6.34, 35.36], [-5.26, 12.44, 35.36], [-0.54, 17.66, 35.3], [-0.9, 3.99, 35.18], [1.46, 1.46, 35.21], [-2.69, 9.39, 35.11], [-3.95, 13.39, 33.74], [2.68, 6.36, 33.73], [2.53, 4.06, 33.78], [7.05, 7.48, 33.48], [4.68, 3.52, 33.46], [0.45, 0.37, 33.45], [-6.15, 11.58, 33.43], [-1.72, 5.98, 33.27], [-1.83, 12.87, 33.29], [4.8, 5.75, 33.11], [-5.2, 12.99, 31.91], [-0.68, 17.66, 31.2], [1.62, 5.99, 31.88], [1.41, 1.67, 32.14], [1.77, 3.72, 31.65], [-2.55, 9.71, 31.64], [-0.45, 4.16, 31.57], [3.89, 2.93, 31.56], [-3.74, 11.51, 30.92], [-0.42, 6.38, 31.57], [4.64, 10.43, 48.76], [-5.89, 9.3, 48.57], [2.47, 13.22, 48.69], [-1.37, 10.79, 48.54], [-3.94, 6.49, 48.39], [0.36, 9.55, 48.36], [2.24, 8.41, 48.5], [-1.78, 15.14, 48.18], [-1.97, 3.74, 48.21], [-3.89, 8.8, 48.15], [3.46, 9.71, 47.04], [-0.68, 8.54, 46.8], [1.66, 15.14, 46.74], [1.32, 10.59, 46.76], [1.72, 12.81, 46.65], [6.05, 6.76, 46.73], [-0.47, 13.17, 46.5], [3.87, 11.93, 46.46], [5.5, 8.93, 46.5], [-0.59, 15.46, 46.4], [4.71, 5.88, 45.09], [0.54, 9.39, 44.97], [2.79, 8.8, 45.01], [-2.09, 5.75, 44.82], [-1.77, 3.5, 44.75], [-6.06, 9.59, 44.73], [-1.44, 10.38, 44.69], [2.3, 13.42, 44.51], [-4.06, 6.73, 44.51], [0.39, 16.36, 44.42], [5.64, 6.74, 43.12], [-0.42, 13.3, 43.04], [1.18, 10.26, 43.03], [5.55, 9.06, 42.96], [3.34, 9.39, 42.88], [-0.96, 15.48, 42.88], [3.76, 11.58, 42.79], [3.44, 7.07, 42.72], [-2.83, 7.59, 42.71], [1.61, 12.44, 42.63], [0.31, 7.34, 41.32], [-1.63, 12.44, 41.24], [6.8, 7.07, 41.23], [2.69, 13.68, 41.08], [0.4, 9.59, 41.0], [-3.91, 6.55, 41.0], [-1.9, 5.5, 40.92], [2.6, 9.06, 40.76], [2.42, 6.74, 40.75], [0.48, 11.84, 40.68], [-0.82, 15.87, 39.36], [3.62, 11.59, 39.28], [5.96, 9.07, 39.27], [-2.97, 7.6, 39.21], [6.06, 6.75, 39.12], [1.75, 12.83, 39.12], [3.85, 7.08, 39.03], [-0.39, 8.92, 38.96], [1.21, 15.01, 38.95], [3.76, 9.4, 38.87], [0.39, 11.96, 37.56], [-3.77, 6.36, 37.48], [-1.52, 14.88, 37.47], [2.23, 8.79, 37.32], [-6.06, 9.59, 37.24], [-1.76, 3.5, 37.24], [2.87, 13.43, 37.16], [6.61, 7.34, 37.0], [0.25, 9.78, 36.99], [4.7, 10.26, 36.92], [1.37, 12.82, 35.61], [3.91, 7.23, 35.53], [-3.14, 7.21, 35.48], [1.25, 15.14, 35.47], [-0.95, 15.5, 35.38], [3.34, 9.42, 35.35], [-0.58, 8.56, 35.3], [-0.86, 13.16, 35.2], [1.46, 10.64, 35.23], [5.92, 6.35, 35.13], [4.52, 10.45, 33.74], [-5.94, 9.41, 33.73], [2.57, 13.16, 33.75], [-1.75, 10.68, 33.47], [-3.88, 6.54, 33.42], [0.39, 9.62, 33.44], [2.37, 8.55, 33.44], [-1.68, 15.23, 33.22], [-1.89, 3.66, 33.11], [-3.84, 8.79, 33.04], [3.4, 9.78, 31.89], [-0.81, 8.48, 32.01], [1.39, 15.16, 32.04], [1.42, 10.77, 31.93], [1.7, 12.87, 31.72], [6.04, 6.78, 31.68], [-0.47, 13.13, 31.66], [3.96, 11.96, 31.25], [5.26, 8.72, 31.71], [-0.56, 15.36, 31.38]], "relaxed_positions_A": [[-4.3, 6.52, 7.98], [-2.15, 7.81, 7.24], [-2.14, 9.12, 9.56], [-4.3, 10.64, 9.68], [-4.3, 6.11, 11.83], [-2.15, 7.64, 11.77], [-2.15, 9.13, 13.95], [-4.3, 10.65, 13.95], [0.0, 12.18, 16.1], [-2.15, 7.61, 16.1], [-2.15, 9.13, 18.25], [0.0, 10.65, 18.25], [4.3, 12.18, 20.4], [-2.15, 7.61, 20.4], [-2.15, 9.13, 22.56], [-4.3, 10.65, 22.56], [4.28, 12.15, 24.76], [-2.16, 7.59, 24.71], [-2.2, 9.09, 26.87], [-4.29, 10.65, 26.9], [-4.38, 6.33, 29.18], [-2.13, 7.72, 29.17], [-4.3, 12.61, 7.98], [-2.15, 13.9, 7.24], [-2.14, 15.21, 9.56], [4.31, 4.55, 9.68], [-4.3, 12.2, 11.83], [-2.15, 13.73, 11.77], [-2.15, 15.22, 13.95], [4.3, 4.57, 13.95], [0.0, 18.26, 16.1], [-2.15, 13.7, 16.1], [-2.15, 15.22, 18.25], [0.0, 16.74, 18.25], [-4.3, 12.18, 20.4], [-2.15, 13.7, 20.4], [-2.15, 15.22, 22.56], [4.3, 4.57, 22.56], [-4.28, 12.16, 24.72], [-2.15, 13.69, 24.69], [-2.12, 15.28, 26.79], [4.22, 4.46, 26.69], [-4.14, 12.31, 28.95], [-2.21, 14.1, 29.08], [0.0, 0.43, 7.98], [2.16, 1.72, 7.24], [2.16, 3.03, 9.56], [0.01, 4.55, 9.68], [0.0, 0.02, 11.83], [2.16, 1.55, 11.77], [2.15, 3.04, 13.95], [0.0, 4.57, 13.95], [4.3, 6.09, 16.1], [-6.46, 13.7, 16.1], [2.15, 3.04, 18.25], [4.3, 4.57, 18.25], [0.0, 0.0, 20.4], [-6.46, 13.7, 20.4], [2.15, 3.04, 22.56], [0.0, 4.57, 22.56], [8.58, 6.06, 24.75], [-6.47, 13.63, 24.65], [2.16, 2.81, 26.88], [0.03, 4.45, 26.74], [-0.07, 0.17, 29.18], [2.16, 1.58, 29.17], [0.0, 6.52, 7.98], [2.16, 7.81, 7.24], [2.16, 9.12, 9.56], [0.01, 10.64, 9.68], [0.0, 6.11, 11.83], [2.16, 7.64, 11.77], [2.15, 9.13, 13.95], [0.0, 10.65, 13.95], [4.3, 12.18, 16.1], [2.15, 7.61, 16.1], [2.15, 9.13, 18.25], [4.3, 10.65, 18.25], [0.0, 6.09, 20.4], [2.15, 7.61, 20.4], [2.15, 9.13, 22.56], [0.0, 10.65, 22.56], [0.02, 6.11, 24.65], [2.13, 7.69, 24.76], [2.16, 9.19, 26.98], [-0.05, 10.65, 26.92], [0.05, 6.48, 28.3], [2.15, 7.74, 29.23], [0.0, 12.61, 7.98], [2.16, 13.9, 7.24], [-6.45, 9.12, 9.56], [0.01, 16.73, 9.68], [0.0, 12.2, 11.83], [2.16, 13.73, 11.77], [2.15, 15.22, 13.95], [0.0, 16.74, 13.95], [-4.3, 12.18, 16.1], [2.15, 13.7, 16.1], [2.15, 15.22, 18.25], [-4.3, 10.65, 18.25], [0.0, 12.18, 20.4], [2.15, 13.7, 20.4], [2.15, 15.22, 22.56], [0.0, 16.74, 22.56], [-0.0, 12.16, 24.72], [2.15, 13.7, 24.7], [-6.51, 9.19, 26.8], [-0.01, 16.82, 26.97], [-0.13, 12.66, 28.62], [2.09, 13.96, 29.04], [4.31, 6.52, 7.98], [6.46, 7.81, 7.24], [-2.14, 3.03, 9.56], [4.31, 10.64, 9.68], [4.31, 6.11, 11.83], [6.46, 7.64, 11.77], [6.46, 9.13, 13.95], [4.3, 10.65, 13.95], [0.0, 6.09, 16.1], [6.46, 7.61, 16.1], [6.46, 9.13, 18.25], [0.0, 4.57, 18.25], [4.3, 6.09, 20.4], [6.46, 7.61, 20.4], [6.46, 9.13, 22.56], [4.3, 10.65, 22.56], [4.25, 6.13, 24.65], [6.43, 7.62, 24.69], [6.37, 9.18, 26.82], [4.27, 10.76, 27.03], [4.23, 6.41, 28.35], [6.37, 7.73, 28.96], [-3.96, 13.47, 48.77], [2.74, 6.25, 48.59], [2.49, 4.09, 48.71], [7.26, 7.75, 48.56], [4.68, 3.44, 48.4], [0.37, 0.42, 48.37], [-6.35, 11.45, 48.51], [-1.76, 6.01, 48.2], [-1.95, 12.87, 48.22], [4.73, 5.75, 48.16], [-5.13, 12.75, 47.06], [-0.66, 17.67, 46.82], [1.67, 6.0, 46.76], [1.34, 1.45, 46.78], [1.74, 3.67, 46.66], [-2.55, 9.8, 46.74], [-0.45, 4.04, 46.52], [3.89, 2.8, 46.48], [-3.09, 11.97, 46.52], [-0.57, 6.32, 46.41], [-3.89, 8.92, 45.1], [-8.05, 12.43, 44.98], [-5.8, 11.84, 45.03], [-2.07, 14.88, 44.84], [-1.76, 12.63, 44.76], [2.57, 6.54, 44.75], [7.19, 7.34, 44.7], [2.32, 4.29, 44.53], [4.56, 3.69, 44.53], [0.41, 7.23, 44.44], [-2.95, 9.78, 43.14], [-0.4, 4.17, 43.05], [1.2, 1.12, 43.05], [-3.04, 12.1, 42.98], [-5.25, 12.43, 42.89], [-0.94, 6.35, 42.89], [-4.83, 14.63, 42.8], [-5.16, 10.11, 42.74], [5.79, 4.54, 42.73], [1.62, 3.31, 42.65], [0.33, 16.47, 41.33], [-1.61, 3.31, 41.26], [-1.79, 10.11, 41.25], [2.7, 4.55, 41.09], [0.41, 0.45, 41.01], [4.72, 3.5, 41.01], [-1.88, 14.63, 40.93], [-5.99, 12.11, 40.78], [-6.17, 9.78, 40.76], [0.49, 2.71, 40.69], [-0.8, 6.73, 39.38], [-4.97, 14.63, 39.3], [-2.63, 12.11, 39.29], [5.66, 4.55, 39.22], [-2.53, 9.79, 39.13], [1.76, 3.69, 39.13], [-4.74, 10.12, 39.04], [8.23, 5.88, 38.98], [1.22, 5.88, 38.97], [-4.83, 12.44, 38.89], [0.41, 2.83, 37.57], [-3.75, 15.49, 37.5], [-1.5, 5.75, 37.49], [-6.36, 11.83, 37.34], [2.56, 6.55, 37.25], [-1.74, 12.63, 37.25], [2.88, 4.3, 37.18], [-1.98, 10.38, 37.02], [0.27, 0.64, 37.01], [-3.89, 13.31, 36.93], [1.33, 3.68, 35.61], [-4.68, 10.25, 35.56], [5.53, 4.18, 35.55], [1.24, 6.02, 35.48], [-0.95, 6.33, 35.38], [-5.23, 12.43, 35.39], [-0.53, 17.65, 35.32], [-0.89, 3.99, 35.2], [1.48, 1.46, 35.22], [-2.67, 9.39, 35.12], [-3.93, 13.37, 33.76], [2.7, 6.36, 33.75], [2.54, 4.05, 33.8], [7.06, 7.47, 33.51], [4.69, 3.51, 33.48], [0.47, 0.38, 33.5], [-6.14, 11.58, 33.46], [-1.71, 5.97, 33.29], [-1.8, 12.87, 33.28], [4.82, 5.73, 33.14], [-5.18, 12.95, 31.94], [-0.7, 17.65, 31.15], [1.63, 5.98, 31.9], [1.42, 1.64, 32.13], [1.77, 3.7, 31.68], [-2.54, 9.72, 31.65], [-0.44, 4.15, 31.61], [3.89, 2.9, 31.59], [-3.75, 11.5, 30.9], [-0.42, 6.37, 31.59], [4.65, 10.43, 48.77], [-5.87, 9.29, 48.59], [2.49, 13.22, 48.71], [-1.35, 10.79, 48.56], [-3.93, 6.49, 48.4], [0.37, 9.55, 48.37], [2.26, 8.41, 48.51], [-1.76, 15.14, 48.2], [-1.95, 3.74, 48.22], [-3.88, 8.8, 48.16], [3.48, 9.7, 47.06], [-0.66, 8.54, 46.82], [1.67, 15.14, 46.76], [1.34, 10.58, 46.78], [1.74, 12.8, 46.66], [6.06, 6.76, 46.74], [-0.45, 13.17, 46.52], [3.89, 11.93, 46.48], [5.52, 8.93, 46.52], [-0.57, 15.46, 46.41], [4.72, 5.88, 45.1], [0.56, 9.39, 44.98], [2.81, 8.79, 45.03], [-2.07, 5.74, 44.84], [-1.76, 3.49, 44.76], [-6.04, 9.59, 44.75], [-1.42, 10.38, 44.7], [2.32, 13.42, 44.53], [-4.04, 6.73, 44.53], [0.41, 16.36, 44.44], [5.66, 6.74, 43.14], [-0.4, 13.3, 43.05], [1.2, 10.25, 43.05], [5.56, 9.05, 42.98], [3.36, 9.39, 42.89], [-0.94, 15.48, 42.89], [3.78, 11.58, 42.8], [3.45, 7.06, 42.74], [-2.82, 7.59, 42.73], [1.62, 12.44, 42.65], [0.33, 7.33, 41.33], [-1.61, 12.44, 41.26], [6.82, 7.07, 41.25], [2.7, 13.68, 41.09], [0.41, 9.59, 41.01], [-3.89, 6.54, 41.01], [-1.88, 5.5, 40.93], [2.62, 9.06, 40.78], [2.44, 6.74, 40.76], [0.49, 11.84, 40.69], [-0.8, 15.87, 39.38], [3.64, 11.59, 39.3], [5.98, 9.07, 39.29], [-2.95, 7.59, 39.22], [6.08, 6.74, 39.13], [1.76, 12.83, 39.13], [3.87, 7.08, 39.04], [-0.38, 8.92, 38.98], [1.22, 15.01, 38.97], [3.78, 9.4, 38.89], [0.41, 11.96, 37.57], [-3.75, 6.36, 37.5], [-1.5, 14.88, 37.49], [2.25, 8.79, 37.34], [-6.04, 9.59, 37.25], [-1.74, 3.5, 37.25], [2.88, 13.43, 37.18], [6.63, 7.34, 37.02], [0.27, 9.77, 37.01], [4.72, 10.26, 36.93], [1.38, 12.82, 35.64], [3.93, 7.22, 35.54], [-3.13, 7.22, 35.49], [1.26, 15.14, 35.49], [-0.93, 15.49, 35.39], [3.35, 9.41, 35.37], [-0.56, 8.55, 35.31], [-0.85, 13.16, 35.2], [1.47, 10.64, 35.25], [5.94, 6.34, 35.15], [4.53, 10.46, 33.76], [-5.92, 9.4, 33.76], [2.58, 13.16, 33.78], [-1.74, 10.68, 33.47], [-3.87, 6.55, 33.44], [0.4, 9.61, 33.46], [2.38, 8.54, 33.46], [-1.66, 15.23, 33.23], [-1.89, 3.66, 33.15], [-3.82, 8.79, 33.07], [3.42, 9.79, 31.92], [-0.8, 8.47, 32.03], [1.4, 15.15, 32.09], [1.43, 10.77, 31.96], [1.72, 12.87, 31.76], [6.06, 6.76, 31.72], [-0.46, 13.12, 31.61], [3.95, 11.97, 31.27], [5.26, 8.7, 31.76], [-0.53, 15.38, 31.38]], "largest_force_eV_per_A": 0.041}, "notes_on_the_results": {"warnings": ["r²SCAN all but closes InAs's gap, so its edges are less sure."]}, "run_times": ["structure search with the learned potential PET-MAD and D3 (332 atoms): 920 s on 16 vCPUs (AMD EPYC).", "r²SCAN+rVV10 potentials and edges of a bulk crystal in our DFT code, 2 runs (2 to 40 atoms): 4 to 9 s each on 16 vCPUs (AMD EPYC).", "HSE06 band edges of a bulk crystal in our DFT code (2 atoms): 6 s on 16 vCPUs (AMD EPYC).", "HSE06 band edges of a bulk crystal in our DFT code (40 atoms): 12 s on 60 vCPUs (AMD EPYC).", "r²SCAN+rVV10 relaxation of a slab in our DFT code, 2 runs (332 atoms): 1,134 to 1,196 s each on 60 vCPUs (Intel Xeon).", "r²SCAN+rVV10 single point of a slab in our DFT code, 2 runs (332 atoms): 310 to 424 s each on 60 vCPUs (AMD EPYC).", "r²SCAN+rVV10 relaxation of a slab in our DFT code, 3 runs (132 to 200 atoms): 209 to 816 s each on 16 vCPUs (AMD EPYC, Intel Xeon).", "r²SCAN+rVV10 single point of a slab in our DFT code, 3 runs (132 to 200 atoms): 77 to 120 s each on 16 vCPUs (AMD EPYC)."]}